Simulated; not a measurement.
{"material": "P6₃/mmc WS₂(0001) on F-43m GaAs(110)", "family": "junctions of semiconductors and insulators", "design": {"substrate": "GaAs", "film": "WS2", "fit": 1}, "method": "One abrupt interface between two stoichiometric slabs in vacuum, at 0 K, with the film strained to the substrate. Each crystal was relaxed beforehand in r²SCAN+rVV10 in VASP. The learned potential PET-MAD ranked its faces and endings, and with D3 chose the arrangement, and but for a ferromagnet set the film's thinning and inner displacements and each slab's far face, which DFT holds as they are. r²SCAN+rVV10 in our DFT code (PAW, 480 eV, dipole correction) relaxed up to 6 Å on each side of the interface, and the same atoms of each slab alone, for up to three pairs of endings. The values are those of the pair with the highest work of separation less what its two cuts cost in the potential. Band edges are those of the unstrained bulk crystals in HSE06, plus any spin–orbit shift from r²SCAN in VASP, lined up by the atoms' potentials in each slab's middle, and followed to the interface along any field there.", "check_against_measurements": {"summary": "The valence offsets were compared with published measurements on 103 pairs, whatever face was measured, and the conduction offsets on 40, many of them derived from measured gaps. They were 0.91 and 0.93 eV off (root mean square). Half of the valence offsets were within 0.38 eV, but 19 missed by over 1 eV, and the worst by 3.9 eV. Sorted afterwards, those with a face that is said to be made neutral by a partly filled plane, or with a warning of a field, did no better than predicting no change, and those with a gap of over 6 eV were about 1.2 eV off. The work and the dipole are unchecked. About a fifth of the library was added after this comparison: most of its magnets, ordered alloys and semimetals, every crystal of over 24 atoms, and those with Pr, Nd or a noble gas.", "properties": {"valence offset": {"bar": "missed, with a mean error in a change of 0.92 eV, against a bar of 0.35 and 1.76 for predicting no change", "least_change_taken_as_resolved": "0.95 eV"}, "conduction offset": {"bar": "missed, with a mean error in a change of 0.70 eV, against a bar of 0.35 and 1.42 for predicting no change", "least_change_taken_as_resolved": "0.95 eV"}}}, "known_limit": "Our DFT code often warns that a k-mesh, which is shifted off Γ, lacks the crystal's symmetry. For 107 bulk crystals with that warning, the HSE06 gaps were within 0.1 eV of VASP's. Its effect on the slabs is untested.", "warnings": ["Nothing tests whether the two crystals would react, or whether this interface could be grown. Other faces, endings or oxygen contents can give very different values."], "caution": "Some of these results are doubtful; see the notes after them.", "substrate": {"formula": "GaAs", "space_group": "F-43m", "lattice_lengths_A": [5.65, 5.65, 5.65], "face": "(110)", "cells_in_the_ending": 1, "outer_planes_before_relaxing": "GaAs, GaAs at 2.0 Å", "hse06_gap_eV": 1.31, "spin_orbit_coupling_included": true, "bare_ionisation_energy_eV": 5.17, "bare_electron_affinity_eV": 3.86}, "film": {"formula": "WS2", "space_group": "P6_3/mmc", "lattice_lengths_A": [3.167, 3.167, 12.419], "face": "(0001)", "cells_in_the_ending": 1, "outer_planes_before_relaxing": "S, W at 1.6 Å", "hse06_gap_eV": 1.5, "spin_orbit_coupling_included": true, "bare_ionisation_energy_eV": 5.56, "bare_electron_affinity_eV": 4.05}, "fit": "10 cells of WS₂(0001) on 4 of GaAs(110), with [1-100] along [001], in 90.3 Å² and 216 atoms; the film is strained by +3.0% and +0.9% in the plane and −0.4% along its normal", "values": {"valence_offset_eV": -0.33, "conduction_offset_eV": -0.13, "work_of_separation_J_per_m2": 0.25, "shortest_distance_across_A": 3.43, "interface_dipole_eV": 0.06, "alignment": "between types I and II, as the two conduction edges are nearly level"}, "standard_errors": {}, "definitions": {"valence_offset_eV": "The film's valence edge less the substrate's.", "conduction_offset_eV": "The film's conduction edge less the substrate's.", "work_of_separation_J_per_m2": "The energy to part the interface into two relaxed slabs, with the film still strained.", "shortest_distance_across_A": "The shortest distance between an atom of the substrate and one of the film.", "interface_dipole_eV": "How far joining raises the film's levels against the substrate's, from where a common vacuum level puts them."}, "search": ["the learned potential PET-MAD, with D3's dispersion, relaxed 32 placings, and has a work of separation of 0.26 J/m² for this one", "GaAs ends, before relaxing and in one cell of its face, in GaAs, GaAs at 2.0 Å", "WS₂ ends, before relaxing and in one cell of its face, in S, W at 1.6 Å"], "other_endings": [], "bonding": "shortest distance across 3.43 Å (S–As, the film's atom first); contacts within 1.17 times their covalent radii and 0.7 Å of both atoms' shortest: none", "structure": {"cell_A": [[0.0, 5.65, 0.0], [-15.98, 0.0, 0.0], [0.0, 0.0, 60.48]], "symbols": "Ga As Ga As Ga As Ga As Ga As Ga As Ga As Ga As Ga As Ga As Ga As Ga As Ga As Ga As Ga As Ga As Ga As Ga As Ga As Ga As Ga As Ga As Ga As Ga As Ga As Ga As Ga As Ga As Ga As Ga As Ga As Ga As Ga As Ga As Ga As Ga As Ga As Ga As Ga As Ga As Ga As Ga As Ga As Ga As Ga As Ga As Ga As Ga As S W S S W S S W S S W S S W S S W S S W S S W S S W S S W S S W S S W S S W S S W S S W S S W S S W S S W S S W S S W S S W S S W S S W S S W S S W S S W S S W S S W S S W S S W S S W S S W S S W S S W S S W S S W S S W S S W S S W S S W S", "substrate_atoms": 96, "positions_from_the_learned_potential_A": [[-9.99, 2.42, 7.4], [-11.99, 1.23, 6.73], [-11.99, 0.01, 8.89], [-9.99, 4.25, 8.99], [-9.99, 2.81, 10.98], [-11.99, 1.39, 10.95], [-11.98, 0.0, 12.97], [-9.99, 4.24, 12.97], [-9.99, 2.82, 14.96], [-11.98, 1.41, 14.96], [-11.98, 0.0, 16.96], [-9.99, 4.24, 16.96], [-9.99, 2.82, 18.96], [-11.98, 1.41, 18.96], [-11.98, 0.0, 20.96], [-9.99, 4.24, 20.96], [-9.99, 2.82, 22.95], [-11.98, 1.41, 22.95], [-11.98, 5.64, 24.94], [-9.98, 4.22, 24.96], [-9.98, 2.85, 27.03], [-11.97, 1.43, 26.93], [-11.97, 5.27, 28.53], [-9.97, 4.06, 29.19], [-6.0, 2.42, 7.4], [-8.0, 1.23, 6.73], [-7.99, 0.01, 8.89], [-6.0, 4.25, 8.99], [-5.99, 2.81, 10.98], [-7.99, 1.39, 10.95], [-7.99, 0.0, 12.97], [-5.99, 4.24, 12.97], [-5.99, 2.82, 14.96], [-7.99, 1.41, 14.96], [-7.99, 0.0, 16.96], [-5.99, 4.24, 16.96], [-5.99, 2.82, 18.96], [-7.99, 1.41, 18.96], [-7.99, 0.0, 20.96], [-5.99, 4.24, 20.96], [-5.99, 2.82, 22.95], [-7.99, 1.41, 22.95], [-7.98, 5.64, 24.94], [-5.99, 4.22, 24.96], [-5.99, 2.85, 27.02], [-7.98, 1.43, 26.93], [-7.98, 5.27, 28.53], [-5.99, 4.06, 29.18], [-2.0, 2.42, 7.4], [-4.0, 1.23, 6.73], [-4.0, 0.01, 8.89], [-2.0, 4.25, 8.99], [-2.0, 2.81, 10.98], [-4.0, 1.39, 10.95], [-3.99, 0.0, 12.97], [-2.0, 4.24, 12.97], [-2.0, 2.82, 14.96], [-3.99, 1.41, 14.96], [-3.99, 0.0, 16.96], [-2.0, 4.24, 16.96], [-2.0, 2.82, 18.96], [-3.99, 1.41, 18.96], [-3.99, 0.0, 20.96], [-2.0, 4.24, 20.96], [-2.0, 2.82, 22.95], [-3.99, 1.41, 22.95], [-3.99, 5.64, 24.94], [-1.99, 4.22, 24.96], [-1.99, 2.85, 27.02], [-3.99, 1.43, 26.94], [-3.99, 5.27, 28.54], [-2.0, 4.06, 29.16], [-13.99, 2.42, 7.4], [-0.01, 1.23, 6.73], [-0.0, 0.01, 8.89], [-13.98, 4.25, 8.99], [-13.98, 2.81, 10.98], [-0.0, 1.39, 10.95], [-15.98, 0.0, 12.97], [-13.98, 4.24, 12.97], [-13.98, 2.82, 14.96], [0.0, 1.41, 14.96], [0.0, 0.0, 16.96], [-13.98, 4.24, 16.96], [-13.98, 2.82, 18.96], [-15.98, 1.41, 18.96], [-15.98, 0.0, 20.96], [-13.98, 4.24, 20.96], [-13.98, 2.82, 22.95], [0.0, 1.41, 22.95], [-15.97, 5.64, 24.94], [-13.98, 4.22, 24.96], [-13.97, 2.85, 27.02], [-15.97, 1.42, 26.94], [-15.97, 5.26, 28.55], [-13.96, 4.05, 29.17], [-1.74, 0.72, 53.75], [-0.15, 1.67, 52.2], [-1.74, 0.72, 50.66], [-0.15, 1.67, 47.6], [-1.74, 0.73, 46.05], [-0.14, 1.67, 44.51], [-1.74, 0.73, 41.41], [-0.14, 1.67, 39.87], [-1.74, 0.73, 38.32], [-0.15, 5.42, 35.34], [-1.75, 4.48, 33.79], [-0.16, 5.43, 32.24], [-4.94, 0.72, 53.75], [-3.34, 1.67, 52.2], [-4.94, 0.72, 50.66], [-3.34, 1.67, 47.6], [-4.94, 0.73, 46.05], [-3.34, 1.67, 44.51], [-4.94, 0.73, 41.41], [-3.34, 1.67, 39.87], [-4.94, 0.73, 38.32], [-3.35, 5.42, 35.34], [-4.95, 4.48, 33.79], [-3.35, 5.43, 32.24], [-3.34, 3.55, 53.75], [-1.74, 4.49, 52.2], [-3.34, 3.55, 50.66], [-1.74, 4.5, 47.6], [-3.34, 3.55, 46.05], [-1.74, 4.5, 44.51], [-3.34, 3.55, 41.41], [-1.74, 4.5, 39.87], [-3.34, 3.55, 38.32], [-1.75, 2.6, 35.35], [-3.35, 1.65, 33.8], [-1.75, 2.59, 32.26], [-8.13, 0.72, 53.75], [-6.54, 1.67, 52.2], [-8.14, 0.72, 50.66], [-6.54, 1.67, 47.6], [-8.13, 0.73, 46.05], [-6.54, 1.67, 44.51], [-8.14, 0.73, 41.41], [-6.54, 1.67, 39.87], [-8.14, 0.73, 38.32], [-6.55, 5.43, 35.33], [-8.15, 4.49, 33.78], [-6.55, 5.44, 32.24], [-6.54, 3.55, 53.75], [-4.94, 4.49, 52.2], [-6.54, 3.55, 50.66], [-4.94, 4.5, 47.6], [-6.54, 3.55, 46.05], [-4.94, 4.5, 44.51], [-6.54, 3.55, 41.41], [-4.94, 4.5, 39.87], [-6.54, 3.55, 38.32], [-4.95, 2.61, 35.34], [-6.55, 1.67, 33.79], [-4.94, 2.6, 32.24], [-11.33, 0.72, 53.75], [-9.73, 1.67, 52.2], [-11.33, 0.72, 50.66], [-9.73, 1.67, 47.6], [-11.33, 0.73, 46.05], [-9.73, 1.67, 44.51], [-11.33, 0.73, 41.41], [-9.73, 1.67, 39.87], [-11.33, 0.73, 38.32], [-9.74, 5.44, 35.33], [-11.34, 4.48, 33.78], [-9.74, 5.44, 32.24], [-9.73, 3.55, 53.75], [-8.14, 4.49, 52.2], [-9.73, 3.55, 50.66], [-8.14, 4.5, 47.6], [-9.73, 3.55, 46.05], [-8.13, 4.5, 44.51], [-9.73, 3.55, 41.41], [-8.13, 4.5, 39.87], [-9.73, 3.55, 38.32], [-8.15, 2.61, 35.33], [-9.74, 1.67, 33.78], [-8.14, 2.61, 32.23], [-14.53, 0.72, 53.75], [-12.93, 1.67, 52.2], [-14.53, 0.72, 50.66], [-12.93, 1.67, 47.6], [-14.53, 0.73, 46.05], [-12.93, 1.67, 44.51], [-14.53, 0.73, 41.41], [-12.93, 1.67, 39.87], [-14.53, 0.73, 38.32], [-12.94, 5.43, 35.33], [-14.54, 4.48, 33.79], [-12.94, 5.44, 32.24], [-12.93, 3.55, 53.75], [-11.33, 4.49, 52.2], [-12.93, 3.55, 50.66], [-11.33, 4.5, 47.6], [-12.93, 3.55, 46.05], [-11.33, 4.5, 44.51], [-12.93, 3.55, 41.41], [-11.33, 4.5, 39.87], [-12.93, 3.55, 38.32], [-11.34, 2.61, 35.33], [-12.94, 1.66, 33.79], [-11.35, 2.6, 32.24], [-0.14, 3.55, 53.75], [-14.53, 4.49, 52.2], [-0.15, 3.55, 50.66], [-14.53, 4.5, 47.6], [-0.14, 3.55, 46.05], [-14.53, 4.5, 44.51], [-0.15, 3.55, 41.41], [-14.53, 4.5, 39.87], [-0.15, 3.55, 38.32], [-14.54, 2.61, 35.34], [-0.16, 1.65, 33.81], [-14.55, 2.59, 32.25]], "relaxed_positions_A": [[-9.99, 2.42, 7.4], [-11.99, 1.23, 6.73], [-11.99, 0.01, 8.89], [-9.99, 4.25, 8.99], [-9.99, 2.81, 10.98], [-11.99, 1.39, 10.95], [-11.98, 0.0, 12.97], [-9.99, 4.24, 12.97], [-9.99, 2.82, 14.96], [-11.98, 1.41, 14.96], [-11.98, 0.0, 16.96], [-9.99, 4.24, 16.96], [-9.99, 2.82, 18.96], [-11.98, 1.41, 18.96], [-11.98, 0.0, 20.96], [-9.99, 4.24, 20.96], [-9.99, 2.82, 22.95], [-11.98, 1.41, 22.95], [-11.98, 5.64, 24.93], [-9.99, 4.22, 24.96], [-9.99, 2.85, 27.01], [-11.98, 1.43, 26.93], [-11.98, 5.26, 28.51], [-9.98, 4.05, 29.16], [-6.0, 2.42, 7.4], [-8.0, 1.23, 6.73], [-7.99, 0.01, 8.89], [-6.0, 4.25, 8.99], [-5.99, 2.81, 10.98], [-7.99, 1.39, 10.95], [-7.99, 0.0, 12.97], [-5.99, 4.24, 12.97], [-5.99, 2.82, 14.96], [-7.99, 1.41, 14.96], [-7.99, 0.0, 16.96], [-5.99, 4.24, 16.96], [-5.99, 2.82, 18.96], [-7.99, 1.41, 18.96], [-7.99, 0.0, 20.96], [-5.99, 4.24, 20.96], [-5.99, 2.82, 22.95], [-7.99, 1.41, 22.95], [-7.99, 5.64, 24.93], [-5.99, 4.22, 24.96], [-5.99, 2.85, 27.01], [-7.99, 1.43, 26.93], [-7.99, 5.26, 28.51], [-6.0, 4.05, 29.16], [-2.0, 2.42, 7.4], [-4.0, 1.23, 6.73], [-4.0, 0.01, 8.89], [-2.0, 4.25, 8.99], [-2.0, 2.81, 10.98], [-4.0, 1.39, 10.95], [-3.99, 0.0, 12.97], [-2.0, 4.24, 12.97], [-2.0, 2.82, 14.96], [-3.99, 1.41, 14.96], [-3.99, 0.0, 16.96], [-2.0, 4.24, 16.96], [-2.0, 2.82, 18.96], [-3.99, 1.41, 18.96], [-3.99, 0.0, 20.96], [-2.0, 4.24, 20.96], [-2.0, 2.82, 22.95], [-3.99, 1.41, 22.95], [-3.99, 5.64, 24.93], [-2.0, 4.22, 24.96], [-1.99, 2.84, 27.01], [-3.99, 1.43, 26.93], [-4.0, 5.26, 28.51], [-2.0, 4.06, 29.15], [-13.99, 2.42, 7.4], [-0.01, 1.23, 6.73], [-0.0, 0.01, 8.89], [-13.98, 4.25, 8.99], [-13.98, 2.81, 10.98], [-0.0, 1.39, 10.95], [-15.98, 0.0, 12.97], [-13.98, 4.24, 12.97], [-13.98, 2.82, 14.96], [0.0, 1.41, 14.96], [0.0, 0.0, 16.96], [-13.98, 4.24, 16.96], [-13.98, 2.82, 18.96], [-15.98, 1.41, 18.96], [-15.98, 0.0, 20.96], [-13.98, 4.24, 20.96], [-13.98, 2.82, 22.95], [0.0, 1.41, 22.95], [-15.98, 5.64, 24.93], [-13.98, 4.22, 24.96], [-13.98, 2.85, 27.01], [-15.98, 1.43, 26.93], [-15.98, 5.26, 28.51], [-13.97, 4.06, 29.15], [-1.75, 0.76, 53.94], [-0.15, 1.71, 52.39], [-1.75, 0.76, 50.85], [-0.15, 1.71, 47.79], [-1.75, 0.77, 46.24], [-0.15, 1.71, 44.7], [-1.75, 0.76, 41.6], [-0.15, 1.71, 40.06], [-1.75, 0.76, 38.51], [-0.16, 5.42, 35.36], [-1.76, 4.47, 33.82], [-0.16, 5.43, 32.27], [-4.95, 0.76, 53.94], [-3.35, 1.71, 52.39], [-4.95, 0.76, 50.85], [-3.35, 1.71, 47.79], [-4.95, 0.77, 46.24], [-3.35, 1.71, 44.7], [-4.95, 0.76, 41.6], [-3.35, 1.71, 40.06], [-4.95, 0.76, 38.51], [-3.35, 5.42, 35.36], [-4.95, 4.48, 33.82], [-3.36, 5.43, 32.28], [-3.35, 3.59, 53.94], [-1.75, 4.53, 52.39], [-3.35, 3.59, 50.85], [-1.75, 4.54, 47.79], [-3.35, 3.59, 46.24], [-1.75, 4.54, 44.7], [-3.35, 3.59, 41.6], [-1.75, 4.53, 40.06], [-3.35, 3.59, 38.51], [-1.76, 2.6, 35.37], [-3.35, 1.66, 33.83], [-1.75, 2.59, 32.29], [-8.14, 0.76, 53.94], [-6.54, 1.71, 52.39], [-8.14, 0.76, 50.85], [-6.54, 1.71, 47.79], [-8.14, 0.77, 46.24], [-6.54, 1.71, 44.7], [-8.14, 0.76, 41.6], [-6.54, 1.71, 40.06], [-8.14, 0.76, 38.51], [-6.55, 5.43, 35.36], [-8.15, 4.49, 33.82], [-6.55, 5.45, 32.28], [-6.54, 3.59, 53.94], [-4.95, 4.53, 52.39], [-6.54, 3.59, 50.85], [-4.95, 4.54, 47.79], [-6.54, 3.59, 46.24], [-4.95, 4.54, 44.7], [-6.54, 3.59, 41.6], [-4.95, 4.53, 40.06], [-6.54, 3.59, 38.51], [-4.95, 2.61, 35.37], [-6.55, 1.67, 33.83], [-4.94, 2.6, 32.28], [-11.34, 0.76, 53.94], [-9.74, 1.71, 52.39], [-11.34, 0.76, 50.85], [-9.74, 1.71, 47.79], [-11.34, 0.77, 46.24], [-9.74, 1.71, 44.7], [-11.34, 0.76, 41.6], [-9.74, 1.71, 40.06], [-11.34, 0.76, 38.51], [-9.74, 5.44, 35.36], [-11.34, 4.49, 33.82], [-9.74, 5.45, 32.28], [-9.74, 3.59, 53.94], [-8.14, 4.53, 52.39], [-9.74, 3.59, 50.85], [-8.14, 4.54, 47.79], [-9.74, 3.59, 46.24], [-8.14, 4.54, 44.7], [-9.74, 3.59, 41.6], [-8.14, 4.53, 40.06], [-9.74, 3.59, 38.51], [-8.15, 2.62, 35.36], [-9.75, 1.67, 33.82], [-8.15, 2.61, 32.27], [-14.53, 0.76, 53.94], [-12.94, 1.71, 52.39], [-14.53, 0.76, 50.85], [-12.94, 1.71, 47.79], [-14.53, 0.77, 46.24], [-12.94, 1.71, 44.7], [-14.53, 0.76, 41.6], [-12.94, 1.71, 40.06], [-14.53, 0.76, 38.51], [-12.94, 5.43, 35.36], [-14.54, 4.48, 33.82], [-12.94, 5.44, 32.28], [-12.94, 3.59, 53.94], [-11.34, 4.53, 52.39], [-12.94, 3.59, 50.85], [-11.34, 4.54, 47.79], [-12.94, 3.59, 46.24], [-11.34, 4.54, 44.7], [-12.94, 3.59, 41.6], [-11.34, 4.53, 40.06], [-12.94, 3.59, 38.51], [-11.34, 2.61, 35.37], [-12.94, 1.66, 33.83], [-11.35, 2.61, 32.28], [-0.15, 3.59, 53.94], [-14.53, 4.53, 52.39], [-0.15, 3.59, 50.85], [-14.53, 4.54, 47.79], [-0.15, 3.59, 46.24], [-14.53, 4.54, 44.7], [-0.15, 3.59, 41.6], [-14.53, 4.53, 40.06], [-0.15, 3.59, 38.51], [-14.54, 2.61, 35.37], [-0.16, 1.65, 33.84], [-14.55, 2.59, 32.29]], "largest_force_eV_per_A": 0.009}, "notes_on_the_results": {"warnings": ["The interface has rearranged, moving an atom of S in WS₂ by 2.0 Å. The work includes that, and another search could end elsewhere."]}, "run_times": ["structure search with the learned potential PET-MAD and D3 (216 atoms): 359 s on 16 vCPUs (Intel Xeon).", "r²SCAN+rVV10 potentials and edges of a bulk crystal in our DFT code, 2 runs (2 to 6 atoms): 7 to 9 s each on 16 vCPUs (AMD EPYC, Intel Xeon).", "HSE06 band edges of a bulk crystal in our DFT code, 2 runs (2 to 6 atoms): 10 to 11 s each on 16 vCPUs (AMD EPYC, Intel Xeon).", "r²SCAN+rVV10 relaxation of a slab in our DFT code, 3 runs (96 to 216 atoms): 96 to 1,023 s each on 16 vCPUs (AMD EPYC, Intel Xeon).", "r²SCAN+rVV10 single point of a slab in our DFT code, 3 runs (96 to 216 atoms): 69 to 421 s each on 16 vCPUs (AMD EPYC)."]}